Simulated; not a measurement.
{"material": "C2/c Bi₂Ti₄O₁₁(201) on Fm-3m GeTe(110)", "family": "junctions of semiconductors and insulators", "design": {"substrate": "GeTe Fm-3m", "film": "Bi2Ti4O11", "fit": 1}, "method": "One abrupt interface between two stoichiometric slabs in vacuum, at 0 K, with the film strained to the substrate. Indices are on the axes of each space group's standard setting. Each crystal was relaxed beforehand in r²SCAN+rVV10 in VASP. The learned potential PET-MAD ranked its faces and endings, and with D3 chose the arrangement, and but for magnetic metals and some other magnets set the film's thinning and inner displacements and each slab's far face, which DFT holds as they are. r²SCAN+rVV10 in our DFT code (PAW, 480 eV, dipole correction) relaxed up to 6 Å on each side of the interface, and the same atoms of each slab alone, for up to three pairs of endings. The values are those of the pair with the highest work of separation less the cost of its two cuts, which is the potential's less what the bare slabs gain in DFT. Band edges are those of the unstrained bulk crystals in HSE06, plus any spin–orbit shift from r²SCAN in VASP, lined up by the atoms' potentials in each slab's middle, and followed to the interface along any field there.", "check_against_measurements": {"summary": "The valence offsets were compared with published measurements on 103 pairs, whatever face was measured, and the conduction offsets on 40, many of them derived from measured gaps. They were 0.91 and 0.93 eV off (root mean square). Half of the valence offsets were within 0.38 eV, but 19 missed by over 1 eV, and the worst by 3.9 eV. Sorted afterwards, those with a face that is said to be made neutral by a partly filled plane, or with a warning of a field, did no better than predicting no change, and those with a gap of over 6 eV were about 1.2 eV off. The work and the dipole are unchecked. About a fifth of the library was added after this comparison: most of its magnets, ordered alloys and semimetals, every crystal of over 24 atoms, and those with Pr, Nd or a noble gas.", "properties": {"valence offset": {"bar": "missed, with a mean error in a change of 0.92 eV, against a bar of 0.35 and 1.76 for predicting no change", "least_change_taken_as_resolved": "0.95 eV"}, "conduction offset": {"bar": "missed, with a mean error in a change of 0.70 eV, against a bar of 0.35 and 1.42 for predicting no change", "least_change_taken_as_resolved": "0.95 eV"}}}, "known_limit": "Our DFT code often warns that a k-mesh, which is shifted off Γ, lacks the crystal's symmetry. For 107 bulk crystals with that warning, the HSE06 gaps were within 0.1 eV of VASP's. Its effect on the slabs is untested.", "warnings": ["Spin–orbit coupling may close or invert GeTe's gap, which these edges don't allow for, so they may be out by a few tenths of an eV.", "Only those faces of Bi₂Ti₄O₁₁ that have small cells were tried, so it may have one of lower energy.", "Nothing tests how far the two crystals would react in time, or whether this interface could be grown. Other faces, endings or oxygen contents can give very different values."], "caution": "Some of these results are doubtful; see the notes after them.", "substrate": {"formula": "GeTe", "space_group": "Fm-3m", "lattice_lengths_A": [5.945, 5.945, 5.945], "face": "(110)", "cells_in_the_ending": 1, "outer_planes_before_relaxing": "GeTe, GeTe at 2.1 Å", "on_the_relaxed_bare_face": "each element's outermost atom lies at a depth of 0.0 Å for Te and 0.3 Å for Ge", "hse06_gap_eV": 0.28, "r2scan_rvv10_gap_without_spin_orbit_coupling_eV": 0.12, "spin_orbit_coupling_included": true, "bare_ionisation_energy_eV": 4.57, "bare_electron_affinity_eV": 4.29}, "film": {"formula": "Bi2Ti4O11", "space_group": "C2/c", "lattice_lengths_A": [14.6, 3.801, 14.941], "face": "(201)", "cells_in_the_ending": 1, "outer_planes_before_relaxing": "O, O₂ at 0.5 Å, BiTiO₂ at 1.0 Å, Ti₂O₂ at 1.5 Å", "on_the_relaxed_bare_face": "each element's outermost atom lies at a depth of 0.0 Å for O, 0.9 Å for Bi and 1.2 Å for Ti", "note": "The lattice lengths are the unstrained crystal's, and the bare levels the strained film's.", "hse06_gap_eV": 3.56, "r2scan_rvv10_gap_without_spin_orbit_coupling_eV": 2.52, "spin_orbit_coupling_included": true, "bare_ionisation_energy_eV": 7.93, "bare_electron_affinity_eV": 4.37}, "fit": "2 cells of Bi₂Ti₄O₁₁(201) on 5 of GeTe(110), with [010] along [1-1-2], in 124.9 Å² and 314 atoms; the film is strained by +1.6% and −4.8% in the plane and +1.9% along its normal", "values": {"valence_offset_eV": -3.39, "conduction_offset_eV": -0.11, "work_of_separation_J_per_m2": 0.48, "shortest_distance_across_A": 1.85, "interface_dipole_eV": -0.03, "alignment": "between types I and II, as the two conduction edges are nearly level"}, "standard_errors": {"valence_offset_eV": 0.2, "conduction_offset_eV": 0.2, "interface_dipole_eV": 0.2}, "definitions": {"valence_offset_eV": "The film's valence edge less the substrate's.", "conduction_offset_eV": "The film's conduction edge less the substrate's.", "work_of_separation_J_per_m2": "The energy to part the interface into two relaxed slabs, with the film still strained.", "shortest_distance_across_A": "The shortest distance between an atom of the substrate and one of the film.", "interface_dipole_eV": "How far joining raises the film's levels against the substrate's, from where a common vacuum level puts them.", "standard_errors": "Rough allowances for tied endings, a field in a slab, charge in r²SCAN's bands or a semimetal's gap on the k-mesh. They aren't statistical, and leave out the method's own error."}, "search": ["the learned potential PET-MAD, with D3's dispersion, relaxed 32 placings, and has a work of separation of 0.67 J/m² for this one", "GeTe ends, before relaxing and in one cell of its face, in GeTe, GeTe at 2.1 Å", "Bi₂Ti₄O₁₁ ends, before relaxing and in one cell of its face, in O, O₂ at 0.5 Å, BiTiO₂ at 1.0 Å, Ti₂O₂ at 1.5 Å"], "other_endings": [], "bonding": "shortest distance across 1.85 Å (O–Ge, the film's atom first); contacts within 1.17 times their covalent radii and 0.7 Å of both atoms' shortest: O–Ge 1.6 per nm² at 1.85–1.86 Å, Bi–Te 0.8 per nm² at 3.18 Å, Ti–Te 0.8 per nm² at 3.36 Å", "structure": {"cell_A": [[4.204, 5.945, 0.0], [-12.611, 11.889, 0.0], [0.0, 0.0, 56.0]], "symbols": "Ge Te Ge Te Ge Te Ge Te Ge Te Ge Te Ge Te Ge Te Ge Te Ge Te Ge Te Ge Te Ge Te Ge Te Ge Te Ge Te Ge Te Ge Te Ge Te Ge Te Ge Te Ge Te Ge Te Ge Te Ge Te Ge Te Ge Te Ge Te Ge Te Ge Te Ge Te Ge Te Ge Te Ge Te Ge Te Ge Te Ge Te Ge Te Ge Te Ge Te Ge Te Ge Te Ge Te Ge Te Ge Te Ge Te Ge Te Ge Te Ge Te Ge Te Ge Te Ge Te Ge Te Ge Te Ge Te O O O Bi O Ti O Ti O Ti O Ti O Bi O O O O O O Bi O Ti O Ti O Ti O Ti O Bi O O O O O O Bi O Ti O Ti O Ti O Ti O Bi O O O O O O Bi O Ti O Ti O Ti O Ti O Bi O O O O O O Bi O Ti O Ti O Ti O Ti O Bi O O O O O O Bi O Ti O Ti O Ti O Ti O Bi O O O O O O Bi O Ti O Ti O Ti O Ti O Bi O O O O O O Bi O Ti O Ti O Ti O Ti O Bi O O O O O O Bi O Ti O Ti O Ti O Ti O Bi O O O O O O Bi O Ti O Ti O Ti O Ti O Bi O O O O O O Bi O Ti O Ti O Ti O Ti O Bi O O O O O O Bi O Ti O Ti O Ti O Ti O Bi O O O", "substrate_atoms": 110, "positions_from_the_learned_potential_A": [[-8.4, 12.06, 7.02], [-8.4, 14.77, 6.73], [-6.3, 14.93, 8.61], [-6.3, 11.82, 8.86], [-8.41, 12.08, 11.14], [-8.41, 14.81, 11.06], [-6.31, 14.86, 13.09], [-6.31, 11.89, 13.09], [-8.41, 11.89, 15.19], [-8.41, 14.86, 15.19], [-6.31, 14.86, 17.3], [-6.31, 11.89, 17.3], [-8.41, 11.89, 19.4], [-8.41, 14.86, 19.4], [-6.31, 14.86, 21.5], [-6.31, 11.89, 21.5], [-8.38, 12.06, 23.51], [-8.41, 14.84, 23.52], [-6.3, 14.86, 25.84], [-6.23, 12.02, 25.69], [-9.86, 10.98, 28.96], [-8.36, 14.88, 27.77], [-4.2, 6.12, 7.02], [-4.2, 8.83, 6.73], [-2.1, 8.98, 8.61], [-2.1, 5.88, 8.86], [-4.2, 6.14, 11.14], [-4.2, 8.86, 11.06], [-2.1, 8.92, 13.09], [-2.1, 5.94, 13.09], [-4.2, 5.94, 15.19], [-4.2, 8.92, 15.19], [-2.1, 8.92, 17.3], [-2.1, 5.94, 17.3], [-4.2, 5.94, 19.4], [-4.2, 8.92, 19.4], [-2.1, 8.92, 21.5], [-2.1, 5.94, 21.5], [-4.19, 6.1, 23.43], [-4.2, 8.9, 23.49], [-2.1, 8.9, 25.91], [-2.12, 6.03, 25.79], [-4.21, 5.84, 27.64], [-4.15, 9.06, 27.75], [-4.2, 12.06, 7.02], [-8.4, 8.83, 6.73], [-6.3, 8.98, 8.61], [-2.1, 11.82, 8.86], [-4.2, 12.08, 11.14], [-8.41, 8.86, 11.06], [-6.31, 8.92, 13.09], [-6.31, 5.94, 13.09], [-4.2, 11.89, 15.19], [-8.41, 8.92, 15.19], [-6.31, 8.92, 17.3], [-6.31, 5.94, 17.3], [-4.2, 11.89, 19.4], [-8.41, 8.92, 19.4], [-6.31, 8.92, 21.5], [-6.31, 5.94, 21.5], [-4.32, 12.07, 23.61], [-8.41, 8.9, 23.49], [-6.15, 9.05, 25.83], [-6.33, 6.1, 25.83], [-4.25, 11.8, 27.64], [-8.33, 9.16, 27.7], [0.0, 0.17, 7.02], [0.0, 2.89, 6.73], [2.11, 3.04, 8.61], [-10.51, 11.82, 8.86], [0.0, 0.19, 11.14], [-0.0, 2.92, 11.06], [-10.51, 14.86, 13.09], [-10.51, 11.89, 13.09], [0.0, 0.0, 15.19], [-0.0, 2.97, 15.19], [2.1, 2.97, 17.3], [-10.51, 11.89, 17.3], [-0.0, 0.0, 19.4], [-0.0, 2.97, 19.4], [2.1, 2.97, 21.5], [-10.51, 11.89, 21.5], [0.13, 0.19, 23.63], [-0.03, 2.96, 23.51], [-10.49, 14.88, 25.97], [-10.54, 12.01, 25.63], [-12.12, 11.63, 27.86], [0.02, 3.08, 27.89], [0.0, 6.12, 7.02], [0.0, 8.83, 6.73], [-2.1, 3.04, 8.61], [2.1, 5.88, 8.86], [0.0, 6.14, 11.14], [-0.0, 8.86, 11.06], [-2.1, 2.97, 13.09], [2.1, 5.94, 13.09], [-0.0, 5.94, 15.19], [0.0, 8.92, 15.19], [-2.1, 2.97, 17.3], [2.1, 5.94, 17.3], [-0.0, 5.94, 19.4], [0.0, 8.92, 19.4], [-2.1, 2.97, 21.5], [2.1, 5.94, 21.5], [0.16, 6.11, 23.58], [0.01, 8.9, 23.49], [-2.06, 2.91, 26.03], [2.03, 6.03, 25.76], [-0.01, 5.82, 27.62], [-0.07, 9.04, 27.84], [-2.62, 7.71, 49.27], [-5.26, 9.7, 48.85], [-6.3, 12.95, 48.64], [-3.16, 10.39, 48.38], [-9.12, 12.76, 48.36], [-7.66, 13.93, 48.06], [-9.43, 15.23, 48.17], [-1.01, 4.29, 47.49], [0.42, 3.19, 47.87], [-10.75, 13.94, 47.71], [-0.23, 5.98, 47.96], [-1.98, 7.26, 47.78], [-2.61, 5.48, 47.49], [-6.53, 10.53, 47.39], [-3.38, 8.37, 46.93], [-4.36, 11.35, 46.75], [-7.35, 13.73, 46.29], [-10.59, 13.82, 45.93], [-0.89, 4.17, 45.63], [-1.77, 7.13, 45.33], [1.33, 4.82, 44.86], [-2.54, 10.02, 44.87], [-3.29, 8.29, 45.03], [-4.95, 9.53, 44.8], [-7.07, 13.51, 44.51], [-5.66, 12.42, 44.51], [-4.18, 11.22, 44.5], [-8.47, 12.28, 44.2], [-10.08, 13.48, 44.14], [-8.79, 14.78, 44.09], [-2.32, 5.04, 44.03], [0.99, 2.76, 43.7], [0.07, 5.82, 43.51], [-2.83, 8.05, 43.12], [-4.08, 11.15, 42.69], [-6.98, 13.4, 42.29], [-10.01, 13.48, 42.1], [-6.97, 11.1, 41.77], [1.83, 4.44, 41.66], [1.09, 2.7, 41.65], [-0.56, 3.94, 41.55], [-2.72, 7.95, 41.32], [-1.3, 6.76, 41.26], [0.18, 5.65, 41.23], [-1.97, 9.65, 40.99], [-3.64, 10.88, 40.89], [-4.37, 9.15, 40.87], [-8.29, 14.2, 40.75], [-5.12, 12.03, 40.44], [-8.18, 12.03, 40.23], [1.55, 2.43, 39.85], [0.3, 5.54, 39.42], [-2.58, 7.84, 39.03], [-3.55, 10.8, 38.83], [-2.48, 5.67, 38.52], [-6.39, 10.71, 38.4], [-5.03, 11.96, 38.38], [-6.69, 13.18, 38.27], [-10.95, 14.21, 38.04], [-9.47, 13.09, 38.0], [-8.05, 11.91, 37.95], [2.41, 4.03, 37.72], [0.75, 5.27, 37.62], [0.02, 3.53, 37.6], [-3.79, 8.79, 37.5], [-0.76, 6.38, 37.17], [-3.78, 6.47, 36.97], [-4.59, 11.68, 36.58], [-7.93, 11.8, 36.15], [-10.84, 14.05, 35.76], [0.86, 5.16, 35.59], [-8.55, 14.81, 35.29], [-1.97, 5.06, 35.18], [-0.69, 6.37, 35.18], [-2.28, 7.57, 35.09], [-4.49, 11.58, 34.8], [-3.01, 10.39, 34.72], [-3.68, 6.34, 34.83], [-5.85, 10.32, 34.47], [-7.5, 11.56, 34.33], [-6.11, 12.77, 34.38], [0.45, 3.21, 34.43], [-8.98, 12.78, 33.92], [-9.91, 15.67, 33.63], [-0.15, 6.0, 33.34], [-3.36, 6.16, 33.02], [-4.29, 11.42, 32.55], [-7.39, 11.58, 32.28], [-4.2, 9.18, 31.99], [-8.17, 14.35, 31.66], [-8.88, 12.57, 31.72], [-10.58, 13.84, 31.4], [-0.02, 5.94, 31.57], [1.42, 4.77, 31.31], [-9.83, 15.58, 31.78], [-1.35, 4.66, 31.11], [-3.08, 5.94, 31.28], [-1.64, 7.11, 30.9], [-5.45, 12.27, 30.98], [-2.39, 9.94, 30.7], [-5.49, 10.05, 30.54], [-8.75, 11.99, 29.97], [-4.72, 4.74, 49.27], [-3.16, 12.67, 48.85], [-8.4, 9.98, 48.64], [-5.26, 7.42, 48.38], [-7.02, 15.73, 48.36], [-9.77, 10.96, 48.06], [-11.53, 12.25, 48.17], [1.09, 7.26, 47.49], [2.52, 6.16, 47.87], [-8.65, 16.91, 47.71], [-2.33, 3.01, 47.96], [-4.08, 4.29, 47.78], [-0.51, 8.45, 47.49], [-4.43, 13.5, 47.39], [-5.48, 5.4, 46.93], [-6.46, 8.38, 46.75], [-9.45, 10.76, 46.29], [-8.49, 16.79, 45.93], [1.21, 7.14, 45.63], [-3.87, 4.16, 45.33], [-0.77, 1.84, 44.86], [-4.65, 7.05, 44.87], [-5.39, 5.31, 45.03], [-2.85, 12.5, 44.8], [-9.17, 10.54, 44.51], [-7.76, 9.45, 44.51], [-6.28, 8.24, 44.5], [-6.37, 15.26, 44.2], [-7.98, 16.45, 44.14], [-10.89, 11.81, 44.09], [-0.22, 8.01, 44.03], [3.1, 5.73, 43.7], [-2.03, 2.85, 43.51], [-4.93, 5.08, 43.12], [-6.18, 8.18, 42.69], [-9.09, 10.43, 42.29], [-7.9, 16.45, 42.1], [-4.87, 14.07, 41.77], [-0.27, 1.46, 41.66], [3.19, 5.67, 41.65], [1.54, 6.91, 41.55], [-4.82, 4.98, 41.32], [-3.4, 3.79, 41.26], [-1.92, 2.68, 41.23], [-4.08, 6.68, 40.99], [-5.74, 7.91, 40.89], [-6.47, 6.18, 40.87], [-10.39, 11.23, 40.75], [-7.22, 9.06, 40.44], [-6.08, 15.0, 40.23], [3.65, 5.4, 39.85], [-1.8, 2.57, 39.42], [-4.68, 4.87, 39.03], [-5.65, 7.83, 38.83], [-0.38, 8.64, 38.52], [-4.29, 13.68, 38.4], [-7.13, 8.98, 38.38], [-8.79, 10.2, 38.27], [-8.85, 17.18, 38.04], [-7.37, 16.06, 38.0], [-5.95, 14.89, 37.95], [0.31, 1.06, 37.72], [-1.35, 2.3, 37.62], [2.12, 6.51, 37.6], [-5.89, 5.81, 37.5], [-2.86, 3.41, 37.17], [-1.68, 9.44, 36.97], [-6.69, 8.7, 36.58], [-5.83, 14.77, 36.15], [-8.74, 17.02, 35.76], [-1.25, 2.19, 35.58], [-10.66, 11.88, 35.23], [0.15, 8.02, 35.15], [-2.8, 3.41, 35.18], [-4.39, 4.59, 35.05], [-6.58, 8.62, 34.79], [-5.11, 7.42, 34.78], [-1.59, 9.3, 34.77], [-3.74, 13.3, 34.49], [-5.38, 14.5, 34.35], [-8.24, 9.83, 34.28], [2.56, 6.17, 34.44], [-6.96, 15.59, 33.9], [0.56, 0.87, 33.7], [-2.24, 3.08, 33.37], [-1.32, 9.05, 32.97], [-6.34, 8.39, 32.6], [-5.35, 14.38, 32.32], [-6.28, 6.19, 32.01], [-10.31, 11.42, 32.12], [-6.74, 15.57, 31.83], [-8.44, 16.85, 31.42], [-2.15, 2.99, 31.6], [-0.71, 1.82, 31.4], [-11.95, 12.63, 31.84], [0.75, 7.63, 31.15], [-1.0, 8.9, 31.2], [-3.76, 4.17, 31.01], [-7.56, 9.25, 31.03], [-4.49, 6.94, 30.73], [-3.33, 13.01, 30.55], [-6.11, 15.61, 30.12]], "relaxed_positions_A": [[-8.4, 12.06, 7.02], [-8.4, 14.77, 6.73], [-6.3, 14.93, 8.61], [-6.3, 11.82, 8.86], [-8.41, 12.08, 11.14], [-8.41, 14.81, 11.06], [-6.31, 14.86, 13.09], [-6.31, 11.89, 13.09], [-8.41, 11.89, 15.19], [-8.41, 14.86, 15.19], [-6.31, 14.86, 17.3], [-6.31, 11.89, 17.3], [-8.41, 11.89, 19.4], [-8.41, 14.86, 19.4], [-6.31, 14.86, 21.5], [-6.31, 11.89, 21.5], [-8.38, 11.7, 23.46], [-8.39, 14.89, 23.59], [-6.36, 14.76, 25.79], [-6.22, 11.94, 25.71], [-9.86, 10.97, 28.86], [-8.4, 14.81, 27.78], [-4.2, 6.12, 7.02], [-4.2, 8.83, 6.73], [-2.1, 8.98, 8.61], [-2.1, 5.88, 8.86], [-4.2, 6.14, 11.14], [-4.2, 8.86, 11.06], [-2.1, 8.92, 13.09], [-2.1, 5.94, 13.09], [-4.2, 5.94, 15.19], [-4.2, 8.92, 15.19], [-2.1, 8.92, 17.3], [-2.1, 5.94, 17.3], [-4.2, 5.94, 19.4], [-4.2, 8.92, 19.4], [-2.1, 8.92, 21.5], [-2.1, 5.94, 21.5], [-4.19, 5.74, 23.4], [-4.2, 8.95, 23.54], [-2.08, 8.81, 25.9], [-2.13, 5.94, 25.76], [-4.19, 5.73, 27.62], [-4.13, 8.95, 27.73], [-4.2, 12.06, 7.02], [-8.4, 8.83, 6.73], [-6.3, 8.98, 8.61], [-2.1, 11.82, 8.86], [-4.2, 12.08, 11.14], [-8.41, 8.86, 11.06], [-6.31, 8.92, 13.09], [-6.31, 5.94, 13.09], [-4.2, 11.89, 15.19], [-8.41, 8.92, 15.19], [-6.31, 8.92, 17.3], [-6.31, 5.94, 17.3], [-4.2, 11.89, 19.4], [-8.41, 8.92, 19.4], [-6.31, 8.92, 21.5], [-6.31, 5.94, 21.5], [-4.32, 11.75, 23.56], [-8.4, 8.95, 23.54], [-6.1, 8.92, 25.8], [-6.26, 6.01, 25.8], [-4.21, 11.69, 27.57], [-8.25, 9.12, 27.75], [0.0, 0.17, 7.02], [0.0, 2.89, 6.73], [2.11, 3.04, 8.61], [-10.51, 11.82, 8.86], [0.0, 0.19, 11.14], [-0.0, 2.92, 11.06], [-10.51, 14.86, 13.09], [-10.51, 11.89, 13.09], [0.0, 0.0, 15.19], [0.0, 2.97, 15.19], [2.1, 2.97, 17.3], [-10.51, 11.89, 17.3], [0.0, 0.0, 19.4], [0.0, 2.97, 19.4], [2.1, 2.97, 21.5], [-10.51, 11.89, 21.5], [0.12, -0.13, 23.59], [-0.02, 2.99, 23.55], [-10.52, 14.77, 25.95], [-10.55, 11.92, 25.64], [-12.24, 11.57, 27.77], [-0.01, 2.98, 27.87], [0.0, 6.12, 7.02], [0.0, 8.83, 6.73], [-2.1, 3.04, 8.61], [2.1, 5.88, 8.86], [0.0, 6.14, 11.14], [-0.0, 8.86, 11.06], [-2.1, 2.97, 13.09], [2.1, 5.94, 13.09], [0.0, 5.94, 15.19], [0.0, 8.92, 15.19], [-2.1, 2.97, 17.3], [2.1, 5.94, 17.3], [0.0, 5.94, 19.4], [0.0, 8.92, 19.4], [-2.1, 2.97, 21.5], [2.1, 5.94, 21.5], [0.13, 5.77, 23.53], [0.01, 8.93, 23.51], [-2.06, 2.82, 25.98], [2.02, 5.93, 25.79], [-0.02, 5.7, 27.61], [-0.06, 8.93, 27.84], [-2.62, 7.7, 49.24], [-5.26, 9.69, 48.81], [-6.3, 12.95, 48.61], [-3.16, 10.38, 48.35], [-9.13, 12.75, 48.33], [-7.67, 13.92, 48.03], [-9.43, 15.22, 48.13], [-1.01, 4.28, 47.46], [0.41, 3.18, 47.84], [-10.75, 13.93, 47.68], [-0.23, 5.97, 47.93], [-1.98, 7.25, 47.75], [-2.61, 5.47, 47.46], [-6.53, 10.52, 47.36], [-3.38, 8.36, 46.9], [-4.36, 11.34, 46.72], [-7.35, 13.72, 46.26], [-10.59, 13.81, 45.9], [-0.89, 4.16, 45.59], [-1.77, 7.13, 45.29], [1.33, 4.81, 44.83], [-2.55, 10.01, 44.84], [-3.29, 8.28, 45.0], [-4.95, 9.52, 44.77], [-7.07, 13.5, 44.48], [-5.66, 12.41, 44.48], [-4.18, 11.21, 44.47], [-8.47, 12.27, 44.17], [-10.08, 13.47, 44.11], [-8.79, 14.77, 44.06], [-2.33, 5.03, 44.0], [0.99, 2.75, 43.67], [0.07, 5.81, 43.47], [-2.83, 8.04, 43.08], [-4.08, 11.14, 42.65], [-6.99, 13.39, 42.26], [-10.01, 13.47, 42.07], [-6.97, 11.09, 41.74], [1.83, 4.43, 41.63], [1.09, 2.69, 41.62], [-0.57, 3.93, 41.51], [-2.72, 7.94, 41.28], [-1.3, 6.75, 41.23], [0.18, 5.64, 41.2], [-1.98, 9.64, 40.96], [-3.64, 10.87, 40.86], [-4.37, 9.14, 40.83], [-8.29, 14.19, 40.72], [-5.12, 12.02, 40.4], [-8.19, 12.02, 40.2], [1.54, 2.42, 39.82], [0.3, 5.53, 39.39], [-2.58, 7.83, 39.0], [-3.55, 10.79, 38.8], [-2.48, 5.66, 38.49], [-6.39, 10.7, 38.36], [-5.03, 11.95, 38.35], [-6.69, 13.17, 38.24], [-10.95, 14.2, 38.01], [-9.48, 13.08, 37.97], [-8.05, 11.91, 37.92], [2.41, 4.02, 37.69], [0.75, 5.26, 37.59], [0.02, 3.52, 37.57], [-3.79, 8.78, 37.47], [-0.76, 6.37, 37.13], [-3.78, 6.46, 36.94], [-4.59, 11.67, 36.55], [-7.93, 11.79, 36.12], [-10.84, 14.04, 35.72], [0.85, 5.16, 35.55], [-8.54, 14.8, 35.25], [-1.98, 5.07, 35.18], [-0.69, 6.37, 35.1], [-2.29, 7.57, 35.06], [-4.47, 11.57, 34.75], [-3.01, 10.38, 34.68], [-3.67, 6.32, 34.76], [-5.84, 10.31, 34.43], [-7.47, 11.55, 34.25], [-6.1, 12.76, 34.42], [0.47, 3.19, 34.38], [-8.98, 12.79, 33.91], [-9.91, 15.64, 33.6], [-0.16, 5.99, 33.3], [-3.35, 6.17, 32.97], [-4.32, 11.43, 32.51], [-7.35, 11.64, 32.28], [-4.22, 9.21, 31.96], [-8.18, 14.35, 31.62], [-8.88, 12.56, 31.66], [-10.57, 13.82, 31.37], [-0.03, 5.94, 31.51], [1.41, 4.77, 31.33], [-9.82, 15.56, 31.73], [-1.36, 4.65, 31.08], [-3.09, 5.95, 31.2], [-1.64, 7.11, 30.82], [-5.45, 12.28, 30.88], [-2.41, 9.95, 30.66], [-5.51, 10.05, 30.51], [-8.73, 11.92, 29.98], [-4.72, 4.73, 49.24], [-3.16, 12.66, 48.81], [-8.4, 9.97, 48.61], [-5.26, 7.41, 48.35], [-7.02, 15.72, 48.33], [-9.77, 10.95, 48.03], [-11.53, 12.25, 48.13], [1.09, 7.25, 47.46], [2.52, 6.15, 47.84], [-8.65, 16.9, 47.68], [-2.33, 3.0, 47.93], [-4.08, 4.28, 47.75], [-0.51, 8.44, 47.46], [-4.43, 13.49, 47.36], [-5.48, 5.39, 46.9], [-6.46, 8.37, 46.72], [-9.45, 10.75, 46.26], [-8.49, 16.78, 45.9], [1.21, 7.13, 45.59], [-3.87, 4.15, 45.29], [-0.78, 1.84, 44.83], [-4.65, 7.04, 44.84], [-5.4, 5.31, 45.0], [-2.85, 12.49, 44.77], [-9.18, 10.53, 44.48], [-7.76, 9.44, 44.48], [-6.29, 8.23, 44.47], [-6.37, 15.25, 44.17], [-7.98, 16.44, 44.11], [-10.89, 11.8, 44.06], [-0.22, 8.0, 44.0], [3.1, 5.72, 43.67], [-2.03, 2.84, 43.47], [-4.94, 5.07, 43.08], [-6.18, 8.17, 42.65], [-9.09, 10.42, 42.26], [-7.91, 16.44, 42.07], [-4.87, 14.06, 41.74], [-0.28, 1.45, 41.63], [3.19, 5.66, 41.62], [1.54, 6.9, 41.51], [-4.82, 4.97, 41.28], [-3.4, 3.78, 41.23], [-1.92, 2.67, 41.2], [-4.08, 6.67, 40.96], [-5.74, 7.9, 40.86], [-6.48, 6.17, 40.83], [-10.39, 11.22, 40.72], [-7.22, 9.05, 40.4], [-6.08, 14.99, 40.2], [3.65, 5.39, 39.82], [-1.8, 2.56, 39.39], [-4.68, 4.86, 39.0], [-5.65, 7.82, 38.8], [-0.38, 8.63, 38.49], [-4.29, 13.67, 38.36], [-7.13, 8.97, 38.35], [-8.79, 10.19, 38.24], [-8.85, 17.18, 38.01], [-7.37, 16.05, 37.97], [-5.95, 14.88, 37.92], [0.31, 1.05, 37.69], [-1.35, 2.29, 37.59], [2.12, 6.5, 37.57], [-5.89, 5.8, 37.47], [-2.86, 3.4, 37.13], [-1.68, 9.43, 36.94], [-6.69, 8.69, 36.55], [-5.83, 14.77, 36.12], [-8.74, 17.01, 35.72], [-1.25, 2.18, 35.55], [-10.63, 11.88, 35.17], [0.13, 8.03, 35.13], [-2.8, 3.41, 35.12], [-4.41, 4.59, 35.0], [-6.57, 8.6, 34.73], [-5.11, 7.42, 34.76], [-1.57, 9.27, 34.66], [-3.72, 13.28, 34.44], [-5.37, 14.48, 34.27], [-8.25, 9.83, 34.26], [2.58, 6.15, 34.4], [-6.97, 15.58, 33.89], [0.56, 0.86, 33.68], [-2.25, 3.09, 33.33], [-1.33, 9.03, 32.89], [-6.33, 8.39, 32.58], [-5.4, 14.33, 32.31], [-6.28, 6.23, 32.01], [-10.3, 11.41, 32.13], [-6.75, 15.57, 31.78], [-8.44, 16.84, 31.41], [-2.16, 2.99, 31.55], [-0.71, 1.81, 31.46], [-11.94, 12.61, 31.8], [0.76, 7.62, 31.12], [-1.02, 8.91, 31.06], [-3.77, 4.18, 30.99], [-7.58, 9.26, 30.86], [-4.51, 6.97, 30.74], [-3.32, 13.01, 30.53], [-6.09, 15.63, 30.12]], "largest_force_eV_per_A": 0.027}, "notes_on_the_results": {"warnings": ["Alone, the slab of Bi₂Ti₄O₁₁ carries a field, by which its bare levels were moved 0.18 eV.", "In the slab of Bi₂Ti₄O₁₁, the elements' potentials have shifted from the bulk's by amounts that differ by 0.31 eV, and their mean places its edges.", "In r²SCAN's narrower gaps the two crystals' bands overlap, so charge that passes between them may make the offsets too small.", "The joined cell has rearranged, moving an atom of Ge in GeTe by 2.0 Å, and another search could end elsewhere."]}, "run_times": ["structure search with the learned potential PET-MAD and D3 (314 atoms): 1,191 s on 16 vCPUs (AMD EPYC).", "r²SCAN+rVV10 potentials and edges of a bulk crystal in our DFT code, 2 runs (2 to 34 atoms): 3 to 15 s each on 16 vCPUs (AMD EPYC).", "HSE06 band edges of a bulk crystal in our DFT code (2 atoms): 5 s on 16 vCPUs (AMD EPYC).", "HSE06 band edges of a bulk crystal in our DFT code (34 atoms): 14 s on 60 vCPUs (AMD EPYC).", "r²SCAN+rVV10 relaxation of a slab in our DFT code, 3 runs (110 to 314 atoms): 148 to 1,823 s each on 16 vCPUs (AMD EPYC, Intel Xeon).", "r²SCAN+rVV10 single point of a slab in our DFT code (314 atoms): 691 s on 60 vCPUs (Intel Xeon).", "r²SCAN+rVV10 single point of a slab in our DFT code, 2 runs (110 to 204 atoms): 120 to 315 s each on 16 vCPUs (AMD EPYC, Intel Xeon)."]}